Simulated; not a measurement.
{"property": "binding of a point defect to a dislocation", "host": "Mo", "host_structure": "bcc", "dislocation": "1/2⟨111⟩ edge dislocation", "burgers_vector": "1/2⟨111⟩, 2.71 Å long", "line": "⟨112⟩", "glide_plane": "{110}", "defect": "Ag in place of Mo", "series": ["Substitutes for Mo, and its vacancy, at the 1/2⟨111⟩ edge dislocation in Mo, by defect", "Ag in place of Mo at the dislocations of Mo, by dislocation", "Substitutional Ag at the 1/2⟨111⟩ edge dislocation in bcc elements, by host"], "definition": "The defect's energy in the perfect crystal less that at its best place found at the core, each over the same cell without it, so that a positive value means attraction. The defect is defined by the atoms added and removed, and may take any shape.", "cell": "A periodic cell of 609 atoms, 7.7 Å long along the line, has two straight dislocations of opposite sign. Each lies 24 Å from the nearest other, and the cell was strained to cancel its mean normal stresses across the line, which leaves shear stresses of up to 0.1 GPa. One dislocation takes the defect.", "method": "Plane-wave PAW DFT in our DFT code, at 0 K, with no vibrations or spin–orbit coupling. Every run has a cutoff of 330 eV (the middle of its fade, and below the program's default for many elements) and Gaussian smearing of 0.25 eV. PBEsol relaxed the structures, at its own lattice. The values in r²SCAN and RPBE are single points on those, scaled to each one's own volume. Each supercell's energy follows our DFT code's search for lower electronic states, magnetic ones included. The reference is a perfect supercell of 216 atoms with the same length along the line. Forces are under 0.02 eV/Å, with the atoms over 11 Å across the line from the defect held, on a 1×1×2 k-mesh that is shifted by a quarter step. Half-shifted meshes of 2×2×8 and 3×3×8 in the two cells, run from the same moments with no new search, change PBEsol's binding by +0.12 eV, which is added to each method's value. They also decide between places within 0.08 eV.", "search": "At the core the learned potential PET-MAD made 48 relaxations, from unlike sites and from random leaps. DFT relaxed 5 structures: the lowest of those and some sites picked for their strain or bonding. The perfect crystal was searched likewise, with 1 in DFT.", "known_errors": "This kind of calculation narrowly missed its check against measurements. r²SCAN gave 9 of 13 bindings within a factor of 1.5 (median error 18%), while H in Al, N in Fe, O in Ta and Ag in Al were 36 to 70% too weak. Differences between like cases had 13 of 16 signs right, but a median error of 53%, where 50% was allowed. That covers only the hosts Al, Fe, Ni, Cu, Ag, Ta and W. In a test with embedded-atom potentials, this cell bound a vacancy 6% more strongly in W and 2% more strongly in Fe than a cell over twice as wide. In 5 DFT repeats, a line at least half as long again changed the binding by 0.015 eV (3%) on average. In 11 random cases, a search twice as wide and from another seed changed none by over 0.03 eV (3%). On nine bindings in Al, Cu, Mo and W, eight of them in smaller cells, r²SCAN in VASP differed by 0.012 eV (2%) on average, and by at most 0.035 eV (9%). On 27 in Al, Nb and Ta it differed by 0.029 eV (4%) on average, and most for Fe, whose moments differed too: by 0.12 eV (14%) in Ta, and by 0.23 eV in Nb, where our DFT code found no binding. In 58 tests of r²SCAN, PBEsol and RPBE on small cells, these settings gave forces within 0.5% of those at 600 eV with the default cores.", "binding_energy_eV": {"PBEsol": 0.96, "r²SCAN": 1.02, "RPBE": 1.01}, "agreement": "All find attraction. They span 0.06 eV, or 6% of their mean size.", "by_place": {"about": "PBEsol's binding at each unlike place that it relaxed, on the relaxations' mesh, plus the finer meshes' change of the best place's binding. So the other rows can be 0.1 eV off.", "columns": ["x from the core's middle (Å)", "y", "the clean site's volume (% over the crystal's)", "nearest atoms", "binding (eV)"], "rows": [[0.3, 1.8, 15.5, "14 Mo at 2.72–3.37 Å", 0.96], [1.3, 1.8, 13.1, "12 Mo at 2.71–3.27 Å", 0.88], [-1.9, -0.5, -2.7, "12 Mo at 2.55–3.17 Å", 0.46], [-4.7, -13.9, 0.0, "14 Mo at 2.77–3.12 Å", -0.04, "between the dislocations"], [-0.2, -2.9, -4.9, "14 Mo at 2.66–3.09 Å", -0.09]]}, "structures_in_PBEsol": {"about": "Of the main states. Atoms are given in Å from the guest, with z along the line, and at the core y normal to {110}. The crystal's nearest neighbours are 2.71 Å apart. A Löwdin charge depends on its basis, and suits only a comparison of the two places.", "clean_core": {"atoms_unlike_the_crystal's_by_common_neighbour_analysis_in_7.67_ang_of_line": {"other": 12}}, "at_the_core": {"ang_from_the_core's_middle": 1.8, "side": "away from the extra half-plane (stretched)", "clean_site's_Voronoi_volume_percent_over_the_crystal's": 15.5, "nearest_atoms": "14 Mo at 2.72–3.37 Å", "ang_off_its_site": 0.1, "host_atoms_that_moved_over_0.3_bonds": 0, "Lowdin_charge_e": 0.5, "moment_added_to_the_cell_muB": 0.0, "atoms": ["Ag 0.00 0.00 0.00", "Mo 1.01 2.16 -1.32", "Mo -1.04 2.14 1.34", "Mo 0.39 -2.38 1.31", "Mo -0.47 -2.39 -1.27", "Mo -1.28 -0.07 -2.65", "Mo 1.25 -0.06 2.67", "Mo 1.94 2.10 1.29", "Mo -1.96 2.10 -1.27", "Mo 3.19 0.05 0.06", "Mo -3.22 0.04 -0.04", "Mo 2.00 -2.32 -1.21", "Mo 2.20 0.03 -2.48", "Mo -2.23 0.02 2.51", "Mo -2.08 -2.34 1.24", "Mo 2.85 -2.26 1.35", "Mo -2.92 -2.28 -1.32"]}, "in_the_perfect_crystal": {"nearest_atoms": "14 Mo at 2.77–3.10 Å", "ang_off_its_site": 0.0, "host_atoms_that_moved_over_0.3_bonds": 0, "Lowdin_charge_e": 0.56, "moment_added_to_the_cell_muB": 0.0, "atoms": ["Ag 0.00 0.00 0.00", "Mo 0.92 -2.26 -1.31", "Mo 0.93 0.00 2.61", "Mo -0.93 0.00 -2.61", "Mo -0.92 2.27 1.31", "Mo -0.92 -2.27 1.31", "Mo 2.78 0.00 0.01", "Mo -2.78 0.00 -0.01", "Mo 0.92 2.27 -1.31", "Mo -1.79 0.00 2.51", "Mo 1.79 0.00 -2.51", "Mo 1.79 -2.18 1.26", "Mo -1.79 -2.19 -1.26", "Mo 1.79 2.19 1.26", "Mo -1.79 2.19 -1.27"]}}, "run_times": ["PBEsol relaxation of the host alone in the dipole's cell, with a search for lower electronic states, in our DFT code (609 atoms): 185 s on one H200.", "a search of a defect's sites and shapes, with the learned potential PET-MAD, 2 runs (216 to 609 atoms): 59 to 170 s each on 16 vCPUs (AMD EPYC, Intel Xeon).", "PBEsol relaxation of the defect in the dipole's cell, with a search for lower electronic states, in our DFT code, 4 runs (609 atoms): 154 to 169 s each on one H200.", "PBEsol relaxation of the defect in the dipole's cell, with a search for lower electronic states, in our DFT code (609 atoms): 160 s on one H100.", "PBEsol single point of the host alone in the dipole's cell, on a finer mesh, in our DFT code (609 atoms): 98 s on one H100.", "PBEsol single point of the defect in the dipole's cell, on a finer mesh, in our DFT code (609 atoms): 84 s on one H200.", "r²SCAN single point of the defect in the dipole's cell, with a search for lower electronic states, in our DFT code (609 atoms): 362 s on one H200.", "r²SCAN single point of the host alone in the dipole's cell, with a search for lower electronic states, in our DFT code (609 atoms): 339 s on one H100.", "RPBE single point of the defect in the dipole's cell, with a search for lower electronic states, in our DFT code (609 atoms): 150 s on one H200.", "RPBE single point of the host alone in the dipole's cell, with a search for lower electronic states, in our DFT code (609 atoms): 151 s on one H200.", "PBEsol relaxation of the host alone in the perfect supercell, with a search for lower electronic states, in our DFT code (216 atoms): 730 s on 16 vCPUs (AMD EPYC).", "PBEsol relaxation of the defect in the perfect supercell, with a search for lower electronic states, in our DFT code (216 atoms): 780 s on 16 vCPUs (AMD EPYC).", "PBEsol single point of the host alone in the perfect supercell, on a finer mesh, in our DFT code (216 atoms): 25 s on one H200.", "PBEsol single point of the defect in the perfect supercell, on a finer mesh, in our DFT code (216 atoms): 26 s on one H200.", "r²SCAN single point of the defect in the perfect supercell, with a search for lower electronic states, in our DFT code (216 atoms): 1,361 s on 16 vCPUs (AMD EPYC).", "r²SCAN single point of the host alone in the perfect supercell, with a search for lower electronic states, in our DFT code (216 atoms): 1,361 s on 16 vCPUs (AMD EPYC).", "RPBE single point of the defect in the perfect supercell, with a search for lower electronic states, in our DFT code (216 atoms): 792 s on 16 vCPUs (AMD EPYC).", "RPBE single point of the host alone in the perfect supercell, with a search for lower electronic states, in our DFT code (216 atoms): 723 s on 16 vCPUs (AMD EPYC)."]}